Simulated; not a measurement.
{"series": "The cleavage of diamond-cubic Si on (1 1 1), with Ge on Si sites", "what_changes": "the coverage", "about": "These values are gathered from the members' own records, and the series may have further members that aren't given here. A pair of members is compared in the methods that have both. The methods disagree on it if two put it in opposite orders, each by more than any stated margin, and it's otherwise too close to tell if one is within that margin. Signs are counted likewise. A percentage is null where the mean size is within the margin. Agreement between methods doesn't show that they're right.", "quantities": [{"quantity": "the change in the relaxed work of separation, in eV for each guest", "methods_and_checks": ["The work of separation is the energy to part the crystal at a cut, per unit area, and so is the sum of the two new faces' energies. The rigid one moves the two sides apart with no atom relaxed, and the traction is its slope with the opening. The relaxed work's change for each guest is the guest's energy on the new face less that in the crystal, which is the segregation energy in Rice and Wang's theory of embrittlement. A negative one weakens the crystal. The number of guests is fixed, as in a fast fracture, and every cell is neutral. r²SCAN relaxed a member in VASP 6.6.1 (a patched build), and any other functional is a single point on its structures, strained to its own lattice but for HSE06 and r²SCAN+rVV10. Values of this sort haven't been checked against measurements."], "members": [{"member": "1.95 per nm²", "note": "The clean slab's relaxation reaches its held middle, whose bonds changed by up to 4.2% and whose forces reach 0.6 eV/Å. So a thicker slab may give a lower work. ", "PBEsol": -0.24, "r2SCAN+rVV10": -0.21, "HSE06": -0.24}, {"member": "3.9 per nm²", "note": "The clean slab's relaxation reaches its held middle, whose bonds changed by up to 4.3% and whose forces reach 0.6 eV/Å. So a thicker slab may give a lower work. "}, {"member": "7.8 per nm²", "r2SCAN": -0.15, "PBEsol": -0.17, "r2SCAN+rVV10": -0.14, "HSE06": -0.16}]}, {"quantity": "the change in the peak of the rigid traction, in per cent", "methods_and_checks": ["The work of separation is the energy to part the crystal at a cut, per unit area, and so is the sum of the two new faces' energies. The rigid one moves the two sides apart with no atom relaxed, and the traction is its slope with the opening. The relaxed work's change for each guest is the guest's energy on the new face less that in the crystal, which is the segregation energy in Rice and Wang's theory of embrittlement. A negative one weakens the crystal. The number of guests is fixed, as in a fast fracture, and every cell is neutral. r²SCAN relaxed a member in VASP 6.6.1 (a patched build), and any other functional is a single point on its structures, strained to its own lattice but for HSE06 and r²SCAN+rVV10. Values of this sort haven't been checked against measurements."], "members": [{"member": "1.95 per nm²", "note": "The clean slab's relaxation reaches its held middle, whose bonds changed by up to 4.2% and whose forces reach 0.6 eV/Å. So a thicker slab may give a lower work. ", "r2SCAN": -1.6, "PBEsol": -1.9, "r2SCAN+rVV10": -1.5}, {"member": "3.9 per nm²", "note": "The clean slab's relaxation reaches its held middle, whose bonds changed by up to 4.3% and whose forces reach 0.6 eV/Å. So a thicker slab may give a lower work. ", "r2SCAN": -3.2, "PBEsol": -3.3, "r2SCAN+rVV10": -2.9}, {"member": "7.8 per nm²", "r2SCAN": -6.3, "PBEsol": -6.5, "r2SCAN+rVV10": -5.7}], "agreement": {"margin": 1.0, "all methods": {"on_each_member's_sign": {"agree": 3, "disagree": 0}, "on_each_pair's_order": {"agree": 3, "disagree": 0}}, "PBEsol against r2SCAN": {"on_each_member's_sign": {"agree": 3, "disagree": 0}, "on_each_pair's_order": {"agree": 3, "disagree": 0}, "mean_difference": -0.2, "mean_absolute_difference_as_percent_of_the_mean_size": 5.4, "mean_absolute_difference_in_changes_between_members_as_percent_of_their_mean_size": 4.3}, "r2SCAN+rVV10 against r2SCAN": {"on_each_member's_sign": {"agree": 3, "disagree": 0}, "on_each_pair's_order": {"agree": 3, "disagree": 0}, "mean_difference": 0.333, "mean_absolute_difference_as_percent_of_the_mean_size": 9.0, "mean_absolute_difference_in_changes_between_members_as_percent_of_their_mean_size": 10.6}}}]}